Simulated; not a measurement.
{"property": "how strain changes a point defect's energies", "host": "4H-SiC", "formula": "SiC", "defect": "an interstitial Ru", "symbol": "Ru_i", "method": "Plane-wave PAW DFT, in a supercell of 400 sites with one k-point at Γ, Gaussian smearing of 0.01 eV and no symmetry, at 0 K and without vibrations, dispersion or spin–orbit coupling. Each charge starts from its own lowest site, structure and spin, which a search of many sites, rebonded shapes and random moves had found in r²SCAN and HSE06, without strain. HSE06 relaxed the atoms to 0.005 eV/Å without strain, and to 0.01 at each strain of the series. DD-r²SCAN and r²SCAN each moved the atoms again, without strain. Each method has its own lattice and elastic constants, and its cutoff's middle is 390 eV in HSE06, 450 eV in DD-r²SCAN and 450 eV in r²SCAN. DD-r²SCAN is a dielectric-dependent global hybrid on r²SCAN, whose 15.1% of exact exchange is the inverse of r²SCAN's optical permittivity. G₀W₀ gives only the slope of the host's gap, on r²SCAN's orbitals and lattice and among 6×6×2 k-points. Each relaxed cell was searched for lower electronic states, with an open shell's net spin held. A strained one starts from the unstrained structure and magnetic order, so another form may come lower under strain. Dipoles come from the stress less the perfect supercell's, averaged over the defect's own symmetry. Charged formation energies have Kumagai and Oba's correction, with r²SCAN's static permittivity and its slope in the strain. Their dipoles take the band edge's own slope, in place of the program's estimated offset.", "known_error": "Against measurements, and as a share of their mean size, HSE06 missed the volumes of 12 dopants in Si, Ge, GaAs and diamond by 20% on average, the pressure shifts of 16 levels in Si, Ge, GaAs and InP by 19%, and the traceless dipoles of 6 defects in Si and diamond by 26%, with every clear sign right. Most of those levels' shifts are largely the band's own. No other host was checked, and so no oxide or nitride.", "definitions": "Strain and stress are positive in tension. The conventional cell's a lies along x and its b in the plane of x and y, and tensors are listed as xx, yy, zz, yz, xz and xy. The elastic dipole is minus the formation energy's slope in the strain, with the atoms' chemical potentials fixed. The relaxation volume is that energy's slope in the pressure, where 1 Å³ is 6.24 meV/GPa. It's the crystal's change of volume at a fixed number of sites. An atom's listed neighbours are only its nearest, and may leave out bonds that are over about a tenth longer. A charged defect's values depend on where its electrons go, and have the Fermi level tied to the valence band's top unless they name the conduction band. Where a strain splits either edge, dipoles and slopes take its mean, while the series takes the highest valence state and the lowest conduction one. Under biaxial strain the crystal is a film on the named plane with a free face, and under uniaxial stress a bar along the named direction with free sides, both by linear elasticity. Slopes are for the printed orientation under each equivalent plane or direction. The series takes at each sign the one that lowers the energy most, as if the defect could turn. Each charge is oriented and turned by itself, so the difference of two charges' printed slopes needn't be a level's. The values hold only for the printed form and its copies under the host's symmetry. Any form on an unlike site or along an unlike bond (basal instead of along c, or the reverse) wasn't strained, though it can lie close in energy and have slopes of the other sign.", "notes": ["By the search it can also take the charge -2, at which it wasn't strained."], "host_crystal": {"space_group": "P6_3mc", "a_b_c_Å": {"HSE06": [3.073, 3.073, 10.056], "DD-r²SCAN": [3.069, 3.069, 10.048], "r²SCAN": [3.078, 3.078, 10.077]}, "volume_per_atom_Å3": {"HSE06": 10.28, "DD-r²SCAN": 10.25, "r²SCAN": 10.33}, "bulk_modulus_GPa": {"HSE06": 233, "DD-r²SCAN": 235, "r²SCAN": 227}, "elastic_constants_in_HSE06_GPa": {"C11": 528, "C12": 115, "C13": 58, "C33": 577, "C44": 171, "C66": 207}, "band_gap_eV": {"HSE06": 3.15, "DD-r²SCAN": 3.51, "r²SCAN": 2.61}, "gap_under_pressure_meV_per_GPa": {"HSE06": 2.4, "DD-r²SCAN": 3.0, "r²SCAN": 2.2, "G₀W₀": 4.4}, "dipole_to_add_per_unit_charge_for_the_conduction_band_in_HSE06_eV": [-2.6, -2.6, 6.7, 0.0, 0.0, 0.0]}, "states": [{"charge": 2, "net_spin_μB": 0, "structure_in_HSE06": {"point_group_within_0.1_Å": "3m", "in_words": "One Ru lies between the sites, with 3 Si at 2.16 Å, 6 C at 2.18 to 2.21 Å and 3 Si at 2.64 Å.", "nearest_atoms_Å": ["Ru 0.00 0.00 0.00", "Si 0.00 -2.02 -0.76", "Si 1.75 1.01 -0.76", "Si -1.75 1.01 -0.76", "C 0.00 -1.80 1.23", "C 1.56 0.90 1.23", "C -1.56 0.90 1.23", "C 0.00 1.78 -1.30", "C 1.54 -0.89 -1.30", "C -1.54 -0.89 -1.30", "Si 0.00 1.84 1.89", "Si 1.59 -0.92 1.89", "Si -1.59 -0.92 1.89"]}, "Bader_charges_and_volumes_in_HSE06": "Ru -0.01 e and 11.9 Å³; the perfect host's C -2.87 e and 16.3 Å³; the perfect host's Si +2.87 e and 4.3 Å³", "elastic_dipole_eV": {"HSE06": [21.0, 21.0, 5.6, 0.0, 0.0, 0.0], "DD-r²SCAN": [21.6, 21.6, 6.3, 0.0, 0.0, 0.0], "r²SCAN": [21.9, 21.9, 6.6, 0.0, 0.0, 0.0]}, "relaxation_volume_Å3": {"HSE06": 10.9, "DD-r²SCAN": 11.2, "r²SCAN": 11.8}, "relaxation_volume_with_the_Fermi_level_at_the_conduction_band_Å3": {"HSE06": 11.6, "DD-r²SCAN": 12.2, "r²SCAN": 12.5}, "slopes_of_the_formation_energy": {"meV_per_%_of_biaxial_strain": {"(0 0 1)": {"HSE06": -408, "DD-r²SCAN": -421, "r²SCAN": -426}}, "meV_per_%_of_strain_under_uniaxial_stress": {"[1 0 0], [1 1 0], [0 1 0]": {"HSE06": -161, "DD-r²SCAN": -168, "r²SCAN": -170}}}}, {"charge": 1, "net_spin_μB": 1, "structure_in_HSE06": {"point_group_within_0.04_Å": "m", "in_words": "One Ru lies between the sites, with 3 Si at 2.14 to 2.16 Å, 6 C at 2.18 to 2.35 Å and 3 Si at 2.58 to 2.62 Å. The largest moments, in μB, are 0.52 on Ru.", "nearest_atoms_Å": ["Ru 0.00 0.00 0.00", "Si 1.72 0.99 -0.80", "Si -0.06 -2.00 -0.82", "Si -1.77 0.95 -0.82", "C -0.04 -1.83 1.19", "C -1.60 0.88 1.19", "C 1.59 0.92 1.22", "C -0.03 1.77 -1.35", "C 1.52 -0.91 -1.35", "C -1.63 -0.94 -1.40", "Si -0.01 1.81 1.83", "Si 1.56 -0.91 1.83", "Si -1.62 -0.94 1.83"]}, "Bader_charges_and_volumes_in_HSE06": "Ru -0.21 e and 12.3 Å³", "elastic_dipole_eV": {"HSE06": [23.9, 21.0, 10.8, 1.2, 2.0, 2.5], "DD-r²SCAN": [25.0, 21.7, 11.8, 1.3, 2.2, 2.9], "r²SCAN": [24.2, 21.7, 11.5, 1.0, 1.8, 2.2]}, "relaxation_volume_Å3": {"HSE06": 12.8, "DD-r²SCAN": 13.2, "r²SCAN": 13.5}, "relaxation_volume_with_the_Fermi_level_at_the_conduction_band_Å3": {"HSE06": 13.2, "DD-r²SCAN": 13.7, "r²SCAN": 13.8}, "slopes_of_the_formation_energy": {"meV_per_%_of_biaxial_strain": {"(0 0 1)": {"HSE06": -428, "DD-r²SCAN": -445, "r²SCAN": -439}}, "meV_per_%_of_strain_under_uniaxial_stress": {"[1 0 0], [1 1 0]": {"HSE06": -187, "DD-r²SCAN": -197, "r²SCAN": -190}, "[0 1 0]": {"HSE06": -134, "DD-r²SCAN": -138, "r²SCAN": -146}}}}, {"charge": -1, "net_spin_μB": 1, "structure_in_HSE06": {"point_group_within_0.04_Å": "1", "in_words": "One Ru lies between the sites, with 4 C at 1.99 to 2.17 Å, 5 Si at 2.17 to 2.32 Å and 1 Si at 2.47 Å. The host's other largest moves are C by 0.38 Å. The largest moments, in μB, are 0.33 on Ru and 0.23 on C.", "nearest_atoms_Å": ["Ru 0.00 0.00 0.00", "C -1.83 0.64 0.44", "C 1.84 0.78 0.55", "C 0.06 -2.09 0.51", "C 0.06 -0.21 -2.15", "Si 0.28 1.76 1.24", "Si -1.57 -1.12 1.20", "Si -1.57 0.76 -1.47", "Si 1.66 0.77 -1.43", "Si 1.66 -1.07 1.20", "Si 0.06 -2.01 -1.44"]}, "Bader_charges_and_volumes_in_HSE06": "Ru -1.06 e and 15.5 Å³", "elastic_dipole_eV": {"HSE06": [26.7, 24.4, 27.0, 2.1, 2.8, 3.1], "DD-r²SCAN": [27.7, 25.1, 27.8, 2.2, 2.9, 3.3], "r²SCAN": [27.2, 25.0, 27.5, 2.3, 3.0, 3.4]}, "relaxation_volume_Å3": {"HSE06": 17.9, "DD-r²SCAN": 18.3, "r²SCAN": 18.8}, "relaxation_volume_with_the_Fermi_level_at_the_conduction_band_Å3": {"HSE06": 17.6, "DD-r²SCAN": 17.9, "r²SCAN": 18.4}, "slopes_of_the_formation_energy": {"meV_per_%_of_biaxial_strain": {"(0 0 1)": {"HSE06": -457, "DD-r²SCAN": -478, "r²SCAN": -473}}, "meV_per_%_of_strain_under_uniaxial_stress": {"[1 0 0]": {"HSE06": -195, "DD-r²SCAN": -206, "r²SCAN": -203}, "[1 1 0]": {"HSE06": -206, "DD-r²SCAN": -217, "r²SCAN": -218}, "[0 1 0]": {"HSE06": -141, "DD-r²SCAN": -149, "r²SCAN": -147}}}}], "levels": [{"transition": "(+2/+1)", "above_the_valence_band_eV": {"HSE06": 2.09, "DD-r²SCAN": 2.2, "r²SCAN": 1.66}, "growth_of_its_distance_from_the_valence_band_meV_per_GPa": {"HSE06": 12, "DD-r²SCAN": 13, "r²SCAN": 10}, "growth_of_its_distance_from_the_conduction_band_meV_per_GPa": {"HSE06": -10, "DD-r²SCAN": -10, "r²SCAN": -8}}, {"transition": "(+1/-1)", "above_the_valence_band_eV": {"HSE06": 2.22, "DD-r²SCAN": 2.34, "r²SCAN": 1.73}, "growth_of_its_distance_from_the_valence_band_meV_per_GPa": {"HSE06": 16, "DD-r²SCAN": 16, "r²SCAN": 16}, "growth_of_its_distance_from_the_conduction_band_meV_per_GPa": {"HSE06": -14, "DD-r²SCAN": -13, "r²SCAN": -14}}], "agreement_of_the_methods": "Each of the defect's volumes and slopes has 3 methods. Of the 19 that aren't close to zero, they agree on every sign, and their range is a median 5% of the largest size. They agree on the order of the charges' volumes.", "series_in_HSE06": {"hydrostatic_pressure": {"volume_change_%": [-1.5, 0.0, 1.5], "pressure_GPa": [3.6, 0.0, -3.38], "band_gap_eV": [3.154, 3.146, 3.137], "charge_+2": {"change_in_formation_energy_meV": [242, 0, -231], "the_same_at_the_conduction_band_meV": [259, 0, -249], "mean_distance_from_Ru_to_its_3_nearest_Si_Å": [2.152, 2.158, 2.164]}, "charge_+1": {"change_in_formation_energy_meV": [284, 0, -273], "the_same_at_the_conduction_band_meV": [292, 0, -282], "mean_distance_from_Ru_to_its_3_nearest_Si_Å": [2.151, 2.157, 2.163]}, "charge_-1": {"change_in_formation_energy_meV": [398, 0, -383], "mean_distance_from_Ru_to_its_4_nearest_C_Å": [2.086, 2.096, 2.106]}, "(+2/+1)_above_the_valence_band_eV": [2.13, 2.089, 2.047], "(+1/-1)_above_the_valence_band_eV": [2.272, 2.215, 2.16]}, "biaxial_strain_on_(0 0 1)": {"strain_%": [-2.0, -1.0, 0.0, 1.0, 2.0], "stress_GPa": [-13.71, -6.58, 0.0, 6.06, 11.62], "volume_change_per_unit_strain": 1.8, "band_gap_eV": [2.986, 3.073, 3.146, 3.145, 3.042], "rise_of_the_valence_top_beyond_its_mean_slope_meV": [14, 3, 0, 62, 158], "charge_+2": {"change_in_formation_energy_meV": [886, 426, 0, -275, -464], "the_same_at_the_conduction_band_meV": [566, 280, 0, -277, -672], "mean_distance_from_Ru_to_its_3_nearest_Si_Å": [2.132, 2.145, 2.158, 2.171, 2.186]}, "charge_+1": {"change_in_formation_energy_meV": [900, 440, 0, -359, -670], "the_same_at_the_conduction_band_meV": [740, 367, 0, -360, -774], "mean_distance_from_Ru_to_its_3_nearest_Si_Å": [2.131, 2.144, 2.157, 2.172, 2.187]}, "charge_-1": {"change_in_formation_energy_meV": [896, 453, 0, -518, -1066], "mean_distance_from_Ru_to_its_4_nearest_C_Å": [2.069, 2.082, 2.096, 2.109, 2.122]}, "(+2/+1)_above_the_valence_band_eV": [2.103, 2.103, 2.089, 2.004, 1.883], "(+1/-1)_above_the_valence_band_eV": [2.213, 2.222, 2.215, 2.136, 2.018]}, "uniaxial_stress_along_[1 0 0]_unless_another_is_named": {"strain_%": [-1.0, 0.0, 1.0], "stress_GPa": [-5.12, 0.0, 4.87], "volume_change_per_unit_strain": 0.71, "band_gap_eV": [3.04, 3.146, 3.068], "rise_of_the_valence_top_beyond_its_mean_slope_meV": [55, 0, 50], "charge_+2": {"change_in_formation_energy_meV": [273, 0, -61], "the_same_at_the_conduction_band_meV": [61, 0, -217], "mean_distance_from_Ru_to_its_3_nearest_Si_Å": [2.153, 2.158, 2.164]}, "charge_+1": {"direction": ["[0 1 0]", null, "[1 0 0]"], "change_in_formation_energy_meV": [187, 0, -140], "the_same_at_the_conduction_band_meV": [81, 0, -218], "mean_distance_from_Ru_to_its_3_nearest_Si_Å": [2.154, 2.157, 2.164]}, "charge_-1": {"direction": ["[0 1 0]", null, "[1 1 0]"], "change_in_formation_energy_meV": [81, 0, -265], "mean_distance_from_Ru_to_its_4_nearest_C_Å": [2.092, 2.096, 2.102]}, "(+2/+1)_above_the_valence_band_eV": [2.003, 2.089, 2.009], "(+1/-1)_above_the_valence_band_eV": [2.162, 2.215, 2.153]}}, "run_times": ["HSE06 relaxation and search for lower states of the perfect supercell, in the DFT code (400 atoms): 36 s on one H200.", "HSE06 relaxation and search for lower states, in the DFT code, 3 runs (401 atoms): 38 to 49 s each on one H200.", "HSE06 relaxations and searches for lower states under strain of the perfect supercell, in the DFT code, 4 runs (400 atoms): 63 to 113 s each on one H200.", "HSE06 relaxations and searches for lower states under strain, in the DFT code, 3 runs (401 atoms): 237 to 265 s each on one H200.", "HSE06 relaxations and searches for lower states under strain of the perfect supercell, in the DFT code (400 atoms): 61 s on one H100.", "DD-r²SCAN relaxation and search for lower states of the perfect supercell, in the DFT code (400 atoms): 45 s on one H100.", "DD-r²SCAN relaxation and search for lower states, in the DFT code, 3 runs (401 atoms): 46 to 53 s each on one H200.", "r²SCAN relaxation and search for lower states of the perfect supercell, in the DFT code (400 atoms): 122 s on 16 vCPUs (AMD EPYC).", "r²SCAN relaxation and search for lower states, in the DFT code, 3 runs (401 atoms): 177 to 334 s each on 16 vCPUs (Intel Xeon)."]}